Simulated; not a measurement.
{"formula": "CsCdCmSe3", "space_group": "Cmcm", "property": "Bader charges", "method": {"name": "r²SCAN+rVV10, with Bader's analysis of the density", "program": "our DFT code", "known_error": "In our tests on over 100 crystals, our DFT code's and VASP's mean charges of an element differed by 0.01 e in the median, and by about 0.3 e at most, in perchlorates, where our DFT code's match a calculation with all the electrons."}, "notes": ["A Bader charge is not an oxidation state: in a salt it's usually smaller, and in an alloy it also counts how the atoms share the space.", "Our own script averages the atoms' charges, and gives any maximum of the density on a bond between two like atoms of a non-metal or metalloid to those atoms.", "The values leave out spin–orbit coupling.", "The remaining notes are on the crystal's structure and ground state.", "Nearly all the compounds of Cm from which the hull is built are copies of like elements' compounds, so a missing competing phase is likelier than usual.", "The gap in r²SCAN+rVV10 is typically 20 to 30% too narrow, by our tests.", "With spin–orbit coupling a gap in r²SCAN+rVV10 is usually too narrow, so it needn't be nearer the real one than the gap without.", "r²SCAN+rVV10 can choose the wrong magnetic order, or give one to a crystal that really has none."], "caution": "The crystal's structure or ground state is in some doubt; see the notes after the results.", "structure": {"cell": {"a": 4.312, "b": 15.789, "c": 11.235}, "sites": [["Cs", "4c", 0, 0.2577, 0.25], ["Cd", "4c", 0, 0.5425, 0.25], ["Cm", "4a", 0, 0, 0], ["Se", "4c", 0, 0.9404, 0.25], ["Se", "8f", 0, 0.3772, 0.5481]], "relaxed_in": "r²SCAN+rVV10", "starting_structure": "a guess, made by putting other elements into another crystal's structure, with its cell estimated from like compounds, by learned potentials and a fit to DFT's volumes"}, "values": {"mean_charges_e": {"Cs": 0.81, "Cd": 0.66, "Cm": 1.77, "Se": -1.08}, "mean_basin_volumes_Å3": {"Cs": 38.3, "Cd": 20.1, "Cm": 20.5, "Se": 37.4}}, "ground_state": {"method": "r²SCAN+rVV10", "program": "our DFT code", "energy_above_hull_meV_per_atom": 0, "magnetic_order": "antiferromagnetic"}, "notes_on_the_results": {"notes": ["The remaining notes are on the crystal's structure and ground state.", "The ground state's band edges weren't searched for again with spin–orbit coupling, so its gap with that may be too wide."]}, "run_times": {"this_property": ["Our DFT code, r²SCAN+rVV10 single point with Bader charges (24 atoms, 72 k-points, spin-polarised): 2.7 min on 16 vCPUs (Intel Xeon)."]}}